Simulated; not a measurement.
{"title": "Electromigration barriers: the Pt antisite with a vacancy in PtAl", "crystal": {"formula": "PtAl", "structure": "B20", "space group": "P2_13 (198)", "r²SCAN conventional cell's edges in Å, and its angles": [4.88, 4.88, 4.88, 90.0, 90.0, 90.0]}, "method": "Plane-wave PAW DFT in our DFT code, in a periodic cell of 128 sites, at the perfect crystal's lattice at 0 K, with no spin–orbit coupling or zero-point energy. The learned potential PET-MAD proposed the starting structures, and gives none of the values. Structures and vibrations are r²SCAN's, without spin, with 0.25 eV of Gaussian smearing and k-points about 0.23 Å⁻¹ apart. Energies are single points on an interpolated mesh that is three times as fine, extrapolated from 0.15 eV of smearing to none, each with a search for lower electronic and magnetic states at 0.32 Å⁻¹. PBEsol and RPBE take those structures, scaled to their own volumes of the crystal. The smooth cutoff's middle is 570 eV in r²SCAN and 360 eV in the others. Each energy is corrected to zero pressure, by r²SCAN's stress and bulk modulus. The vibrations of form 2, form 3, form 5, form 4, the saddle of hop 6, the saddle of hop 8, the saddle of hop 10, the saddle of hop 12, the saddle of hop 13, the saddle of hop 14, the saddle of hop 15, the saddle of hop 17, the saddle of hop 19 and the saddle of hop 20 were run separately, and aren't among its listed runs.", "lab_check": "This method missed its lab check. The main method differed from the measured values of 12 energies of vacancies' formation and migration by 12% on average; 5 elements' activation energies of self-diffusion by 3% on average; 5 elements' diffusion coefficients at high temperatures by a factor of 6.9 on average (all too low); 7 tracers' activation energies in compounds by 27% on average (5 too high); and 4 tracers' diffusion coefficients in compounds by a factor of 110 on average (all too low). Those are in Al, Co, Cu, Mo, MoSi2, Ni2Si, Ni3Al, NiAl, TiAl and W, and we found no firm value for Ru, Rh or Ir. Only the compounds' tracers were outside our limits. Compounds were taken as exactly stoichiometric, though a slight excess of one element can move their energies by more than these misses.", "our_tests": "In r²SCAN, in five or six crystals of high symmetry, cells of over twice the size moved 24 single defects' formation energies by 2% on average (0.13 eV at most), and 10 vacancies' barriers by 2% (0.08 eV). One of those cells' 9 searches for an interstitial missed its lowest form, by 0.2 eV. Denser k-points moved such energies by under 1% on average, and prefactors by up to threefold. A second search, on another potential, repeated 20 of 20 defects' barriers, and VASP's single points differed on 13 by under 1% on average (0.04 eV at most). A search can still miss a lower form or route. ", "about": "As this defect travels it carries 2 Al atoms the other way and 1 Pt atom with it. A migration barrier is the highest saddle of the lowest route found on which the defect advances without end, over the lowest form that has the same atoms, which needn't lie on that route. How much it carries depends on its number too, so the activation energy adds its formation energy, with atoms taken from or given to the bulk. That is an effective energy at 300 °C, with the chemical potentials that the bulk's single defects set at the exact composition. Rates are from classical harmonic transition-state theory, with the forms in equilibrium with each other, and are poor for barriers under about 0.15 eV. All methods use r²SCAN's vibrations of all the free atoms, in which any mode under 1.0 THz counts as that, but for a saddle's unstable one. Diffusion is that of a walk on the listed hops. A hop with no prefactor of its own takes that of r²SCAN's limiting one, and a form with no vibrations of its own takes the entropy of r²SCAN's lowest. The walk's count of parallel paths can be threefold off. The temperatures stand for a working chip, an accelerated test and the hottest step in making its wiring, at zero pressure. The current's force isn't calculated here. Lengths are in Å, volumes in Å³, charges in e and moments in μB. Bader charges are rough, and are left out where the program found their basins unstable.", "search": {"about": "The potential tried hops of near atoms of either element into an empty site, and of two in a chain where one alone fell back. The defect had to stay within about 5 Å across, with at most three further misplaced atoms or empty sites. It sought no saddle over 7 eV. r²SCAN screened the likely hops by single points, and refined the lowest routes by climbing-image elastic bands.", "on the potential": {"forms": 221, "elastic bands": 327}, "in r²SCAN": {"single points": 41, "relaxations": 13, "elastic bands": 20}}, "effective formation energy of its lowest form, eV": {"r²SCAN": 2.87, "PBEsol": 3.09, "RPBE": 2.6, "spread": "0.49 eV, or 17% of their mean size"}, "binding energy of form 1 against its parts far apart (Al vacancy and Pt on Al's site), in eV, positive if bound": {"r²SCAN": 0.33, "PBEsol": 0.29, "RPBE": 0.27}, "supercell": [[9.7591, 9.7591, 0.0], [9.7591, 0.0, 9.7591], [9.7591, -9.7591, 0.0]], "perfect crystal, in r²SCAN": {"Al": {"mean Bader charge": 2.21, "mean Bader volume": 4.8}, "Pt": {"mean Bader charge": -2.21, "mean Bader volume": 24.3}}, "forms, with energies over each method's lowest": [{"form": 1, "energy, eV": {"r²SCAN": 0.0, "PBEsol": 0.0, "RPBE": 0.0}, "in r²SCAN": {"parts": [{"part": "Al vacancy", "neighbours": {"Pt": "1 at 2.46, 1 at 2.53, 1 at 2.57, 1 at 2.58, 2 at 2.65, 1 at 2.67", "Al": "1 at 2.93, 1 at 2.95, 1 at 2.96, 3 at 2.98"}, "neighbours in the perfect cell": {"Pt": "6 at 2.61, 1 at 2.63", "Al": "6 at 3.02"}, "neighbours' mean Bader charges": {"Pt": -1.88, "Al": 2.2}}, {"part": "Pt on Al's site", "neighbours": {"Pt": "4 at 2.73, 1 at 2.77, 2 at 2.78", "Al": "1 at 2.85, 1 at 2.86, 2 at 2.91, 1 at 2.98, 1 at 3.01"}, "Bader charge": -0.65, "Bader volume": 18.3}], "the parts' distances from each other, from an antisite's lattice site": [4.25], "structure": {"elements, in order": "Al62Pt65", "positions": [[3.206, 0.7467, 1.6526], [11.4474, -6.5626, 0.7557], [20.2609, 1.6536, 3.1999], [8.9821, -0.7416, 4.1188], [8.0902, -4.1181, 1.6795], [6.5656, -1.6648, 0.771], [15.403, 6.5694, 3.2003], [8.9994, 4.1189, 4.107], [8.0216, 0.8247, 1.6623], [5.5925, 1.7501, 3.1551], [18.7666, -5.6331, 8.9958], [8.0603, 0.7753, 6.5581], [16.2236, -6.4985, 5.5588], [25.1741, 1.6737, 8.0811], [18.7549, -0.7683, 4.1267], [8.0798, 5.5984, 1.6464], [16.3149, -1.7085, 0.7742], [15.3694, -3.3381, 3.2333], [13.8937, -0.7452, 4.1252], [13.0128, -4.1973, 1.7646], [11.4514, -1.6928, 0.7776], [10.5121, -3.1903, 3.1895], [13.8837, -0.7556, 8.9993], [12.9885, -4.1494, 6.4893], [11.4253, -1.6587, 5.6632], [20.2843, 6.5649, 8.0729], [13.8797, 4.1162, 4.12], [12.9663, 0.7502, 1.6784], [11.4421, 3.2085, 0.7509], [10.5099, 1.6857, 3.2069], [13.9432, 4.1203, 8.9681], [12.9573, 0.7719, 6.5553], [11.4283, 3.2006, 5.6431], [10.508, 1.6912, 8.071], [13.8831, 8.9691, 4.1173], [12.9571, 5.6332, 1.6713], [11.4335, 8.0717, 0.7497], [10.5165, 6.5451, 3.197], [23.6365, -0.7769, 9.0146], [12.9617, 5.6407, 6.5688], [21.1936, -1.6792, 5.6466], [20.2937, -3.1978, 8.0911], [18.7514, -0.7344, 9.0196], [17.8487, -4.0958, 6.5722], [16.3316, -1.6663, 5.6588], [15.4241, -3.1729, 8.1047], [18.7216, 4.1133, 4.1308], [17.8305, 0.741, 1.6847], [16.3126, 3.1997, 0.7621], [15.3998, 1.6646, 3.2018], [18.7313, 4.0951, 9.029], [17.8389, 0.7865, 6.5822], [16.3241, 3.2017, 5.6491], [15.4254, 1.7266, 8.1269], [18.7528, 8.9974, 9.0017], [17.8401, 5.6429, 6.5597], [16.314, 8.09, 5.6396], [15.405, 6.5435, 8.0874], [23.6391, 4.1316, 9.0054], [22.7111, 0.7491, 6.5634], [21.2701, 3.2167, 5.5883], [20.2719, 1.6959, 8.0883], [10.5041, -9.0095, 0.7487], [11.3045, -5.6605, 3.172], [12.9224, -8.1995, 4.091], [13.8981, -6.6146, 1.4988], [5.6434, -4.1156, 0.7598], [6.5484, -0.7254, 3.1986], [8.0738, -3.1904, 4.121], [8.9994, -1.6627, 1.6985], [5.6299, 0.7207, 0.7198], [16.4466, -5.6964, 3.0623], [8.0522, 1.6985, 4.1336], [9.0602, 3.1471, 1.6784], [15.3797, -8.9917, 5.6234], [16.337, -5.634, 8.0801], [17.8322, -8.0691, 9.01], [18.7317, -6.5563, 6.5526], [15.4232, -4.1368, 0.7503], [16.3147, -0.7901, 3.1955], [17.8308, -3.1921, 4.1147], [18.7614, -1.7016, 1.6866], [10.5337, -4.1298, 0.7648], [11.4324, -0.7317, 3.1855], [12.8953, -3.074, 4.1417], [13.9, -1.7044, 1.7052], [10.5132, -4.1166, 5.6289], [11.4458, -0.7378, 8.0805], [12.9555, -3.1989, 8.9837], [13.8814, -1.6664, 6.5857], [10.5096, 0.7516, 0.7507], [11.4539, 4.1272, 3.2056], [12.9553, 1.6821, 4.12], [13.8829, 3.1928, 1.6803], [10.4967, 0.7639, 5.6347], [21.2124, -5.6376, 8.0715], [12.9484, 1.6789, 8.9908], [13.8874, 3.1965, 6.5564], [10.5178, 5.6329, 0.744], [21.1893, -0.7715, 3.184], [12.9483, 6.5586, 4.1285], [4.11, -1.7085, 1.6815], [20.2696, -4.121, 5.6431], [21.2059, -0.7493, 8.0921], [22.7265, -3.218, 9.0378], [23.6407, -1.6898, 6.5739], [15.445, -4.0489, 5.7209], [16.3429, -0.7288, 8.087], [17.8569, -3.1826, 9.0236], [18.7754, -1.6619, 6.5913], [15.3963, 0.7426, 0.7562], [16.3162, 4.1229, 3.194], [17.824, 1.6716, 4.1245], [8.9935, -6.5778, 1.6711], [15.3972, 0.7616, 5.6518], [16.3661, 4.1285, 8.0393], [17.8084, 1.7273, 9.0361], [18.7941, 3.201, 6.5573], [15.3915, 5.6478, 5.6231], [26.0787, -0.7622, 8.0808], [17.8361, 6.5586, 8.999], [8.9921, -1.6775, 6.5694], [20.2688, 0.7562, 5.6468], [21.2015, 4.1433, 8.0626], [22.7064, 1.678, 9.0146], [13.8877, -6.606, 6.6551], [13.8975, -5.6495, 4.0471]]}}}, {"form": 2, "energy, eV": {"r²SCAN": 0.07, "PBEsol": 0.06, "RPBE": 0.06}, "in r²SCAN": {"parts": ["Al vacancy", "Pt on Al's site"], "the parts' distances from each other, from an antisite's lattice site": [4.25], "its vibrations' entropy over form 1's, with thermal expansion, in k": 0.2, "its share of these defects at 300 °C": 0.2}}, {"form": 3, "energy, eV": {"r²SCAN": 0.14, "PBEsol": 0.11, "RPBE": 0.12}, "in r²SCAN": {"parts": ["Al vacancy", "Pt on Al's site"], "the parts' distances from each other, from an antisite's lattice site": [4.88], "its vibrations' entropy over form 1's, with thermal expansion, in k": 0.2, "its share of these defects at 300 °C": 0.05}}, {"form": 4, "energy, eV": {"r²SCAN": 0.17, "PBEsol": 0.19, "RPBE": 0.16}, "in r²SCAN": {"parts": ["Al vacancy", "Pt on Al's site"], "the parts' distances from each other, from an antisite's lattice site": [3.02], "its vibrations' entropy over form 1's, with thermal expansion, in k": -0.1, "its share of these defects at 300 °C": 0.02}}, {"form": 5, "energy, eV": {"r²SCAN": 0.19, "PBEsol": 0.17, "RPBE": 0.16}, "in r²SCAN": {"parts": ["Al vacancy", "Pt on Al's site"], "the parts' distances from each other, from an antisite's lattice site": [4.88], "its vibrations' entropy over form 1's, with thermal expansion, in k": 0.3, "its share of these defects at 300 °C": 0.02}}, {"form": 6, "energy, eV": {"r²SCAN": 0.2, "PBEsol": 0.18, "RPBE": 0.18}, "in r²SCAN": {"parts": ["Al vacancy", "Pt on Al's site"], "the parts' distances from each other, from an antisite's lattice site": [4.89]}}, {"form": 7, "energy, eV": {"r²SCAN": 0.26, "PBEsol": 0.25, "RPBE": 0.23}, "in r²SCAN": {"parts": ["Al vacancy", "Pt on Al's site"], "the parts' distances from each other, from an antisite's lattice site": [3.02]}}, {"form": 8, "energy, eV": {"r²SCAN": 0.29, "PBEsol": 0.2, "RPBE": 0.31}, "in r²SCAN": {"parts": ["Pt vacancy", "Pt on Al's site", "Pt on Al's site"], "the parts' distances from each other, from an antisite's lattice site": [2.61, 2.61, 3.02]}}, {"form": 9, "energy, eV": {"r²SCAN": 0.3, "PBEsol": 0.27, "RPBE": 0.25}, "in r²SCAN": {"parts": ["Al vacancy", "Pt on Al's site"], "the parts' distances from each other, from an antisite's lattice site": [4.89]}}, {"form": 10, "energy, eV": {"r²SCAN": 0.54, "PBEsol": 0.44, "RPBE": 0.5}, "in r²SCAN": {"parts": ["Pt vacancy", "Pt on Al's site", "Pt on Al's site"], "the parts' distances from each other, from an antisite's lattice site": [2.61, 2.6, 4.25]}}, {"form": 11, "energy, eV": {"r²SCAN": 0.58, "PBEsol": 0.48, "RPBE": 0.54}, "in r²SCAN": {"parts": ["Pt vacancy", "Pt on Al's site", "Pt on Al's site"], "the parts' distances from each other, from an antisite's lattice site": [2.61, 2.6, 4.88]}}, {"form": 12, "energy, eV": {"r²SCAN": 0.66, "PBEsol": 0.52, "RPBE": 0.6}, "in r²SCAN": {"parts": ["Pt vacancy", "Pt on Al's site", "Pt on Al's site"], "the parts' distances from each other, from an antisite's lattice site": [2.63, 2.61, 4.89]}}], "hops, with energies likewise": [{"hop": 1, "from form": 7, "to form": 4, "moves": ["Al goes 2.7 Å, from Al's site to Al's site"], "saddle, eV": {"r²SCAN": 0.69, "PBEsol": 0.73, "RPBE": 0.63}}, {"hop": 2, "from form": 10, "to form": 1, "moves": ["Pt goes 2.23 Å along about ⟨120⟩, from Al's site to Pt's site"], "saddle, eV": {"r²SCAN": 0.85, "PBEsol": 0.8, "RPBE": 0.77}}, {"hop": 3, "from form": 2, "to form": 10, "moves": ["Pt goes 2.22 Å, from Pt's site to Al's site"], "saddle, eV": {"r²SCAN": 0.87, "PBEsol": 0.83, "RPBE": 0.78}}, {"hop": 4, "from form": 11, "to form": 3, "moves": ["Pt goes 2.02 Å along about ⟨01-2⟩, from Al's site to Pt's site"], "saddle, eV": {"r²SCAN": 0.88, "PBEsol": 0.84, "RPBE": 0.79}}, {"hop": 5, "from form": 5, "to form": 11, "moves": ["Pt goes 2.26 Å along about ⟨201⟩, from Pt's site to Al's site"], "saddle, eV": {"r²SCAN": 1.07, "PBEsol": 0.99, "RPBE": 0.96}}, {"hop": 6, "from form": 2, "to form": 2, "moves": ["Al goes 2.93 Å, from Al's site to Al's site"], "saddle, eV": {"r²SCAN": 1.16, "PBEsol": 1.18, "RPBE": 1.07}, "r²SCAN Vineyard prefactor from form 1, THz": 3.7}, {"hop": 7, "from form": 12, "to form": 9, "moves": ["Pt goes 2.13 Å, from Al's site to Pt's site"], "saddle, eV": {"r²SCAN": 1.08, "PBEsol": 1.0, "RPBE": 0.94}}, {"hop": 8, "from form": 1, "to form": 6, "moves": ["Al goes 2.93 Å, from Al's site to Al's site"], "saddle, eV": {"r²SCAN": 1.2, "PBEsol": 1.24, "RPBE": 1.11}, "r²SCAN Vineyard prefactor from form 1, THz": 4.1}, {"hop": 9, "from form": 9, "to form": 5, "moves": ["Al goes 2.9 Å, from Al's site to Al's site"], "saddle, eV": {"r²SCAN": 1.23, "PBEsol": 1.24, "RPBE": 1.13}, "r²SCAN Vineyard prefactor from form 1, THz": 5.1}, {"hop": 10, "from form": 3, "to form": 2, "moves": ["Al goes 2.93 Å, from Al's site to Al's site"], "saddle, eV": {"r²SCAN": 1.22, "PBEsol": 1.24, "RPBE": 1.12}, "r²SCAN Vineyard prefactor from form 1, THz": 5.2}, {"hop": 11, "from form": 8, "to form": 4, "moves": ["Pt goes 2.37 Å, from Al's site to Pt's site"], "saddle, eV": {"r²SCAN": 1.16, "PBEsol": 1.12, "RPBE": 1.05}}, {"hop": 12, "from form": 4, "to form": 6, "moves": ["Al goes 2.92 Å, from Al's site to Al's site"], "saddle, eV": {"r²SCAN": 1.23, "PBEsol": 1.3, "RPBE": 1.15}, "r²SCAN Vineyard prefactor from form 1, THz": 2.2}, {"hop": 13, "from form": 3, "to form": 1, "moves": ["Al goes 2.94 Å, from Al's site to Al's site"], "saddle, eV": {"r²SCAN": 1.25, "PBEsol": 1.28, "RPBE": 1.15}, "r²SCAN Vineyard prefactor from form 1, THz": 4.8}, {"hop": 14, "from form": 4, "to form": 5, "moves": ["Al goes 2.93 Å, from Al's site to Al's site"], "saddle, eV": {"r²SCAN": 1.25, "PBEsol": 1.29, "RPBE": 1.16}, "r²SCAN Vineyard prefactor from form 1, THz": 2.1}, {"hop": 15, "from form": 1, "to form": 7, "moves": ["Al goes 2.93 Å along about ⟨11-2⟩, from Al's site to Al's site"], "saddle, eV": {"r²SCAN": 1.24, "PBEsol": 1.28, "RPBE": 1.15}, "r²SCAN Vineyard prefactor from form 1, THz": 2.5}, {"hop": 16, "from form": 6, "to form": 12, "moves": ["Pt goes 2.25 Å along about ⟨1-11⟩, from Pt's site to Al's site"], "saddle, eV": {"r²SCAN": 1.19, "PBEsol": 1.17, "RPBE": 1.03}}, {"hop": 17, "from form": 2, "to form": 7, "moves": ["Al goes 2.93 Å, from Al's site to Al's site"], "saddle, eV": {"r²SCAN": 1.27, "PBEsol": 1.31, "RPBE": 1.17}, "r²SCAN Vineyard prefactor from form 1, THz": 2.3}, {"hop": 18, "from form": 7, "to form": 8, "moves": ["Pt goes 2.5 Å along about ⟨120⟩, from Pt's site to Al's site"], "saddle, eV": {"r²SCAN": 1.25, "PBEsol": 1.19, "RPBE": 1.12}}, {"hop": 19, "from form": 9, "to form": 9, "moves": ["Al goes 2.89 Å, from Al's site to Al's site"], "saddle, eV": {"r²SCAN": 1.35, "PBEsol": 1.37, "RPBE": 1.24}, "r²SCAN Vineyard prefactor from form 1, THz": 3.2}, {"hop": 20, "from form": 4, "to form": 9, "moves": ["Al goes 2.96 Å, from Al's site to Al's site"], "saddle, eV": {"r²SCAN": 1.36, "PBEsol": 1.4, "RPBE": 1.26}, "r²SCAN Vineyard prefactor from form 1, THz": 2.4}], "directions": {"in any direction": {"the hops in one period of r²SCAN's route, each in some orientation and sense": [9, 5, 4, 10, 6, 3, 2, 8, 16, 7, 9, 5, 4, 10, 6, 3, 2, 8, 16, 7], "limiting hop": {"r²SCAN": 9, "PBEsol": 9, "RPBE": 9}, "migration barrier, eV": {"r²SCAN": 1.23, "PBEsol": 1.24, "RPBE": 1.13, "spread": "0.12 eV, or 10% of their mean size"}, "activation energy, with its formation, eV": {"r²SCAN": 4.09, "PBEsol": 4.33, "RPBE": 3.73, "spread": "0.61 eV, or 15% of their mean size"}, "r²SCAN migration volume": 4.7, "rates": {"r²SCAN unstable mode, i THz": 2.8, "r²SCAN Vineyard prefactor from form 1, in the fixed cell, THz": 5.1, "prefactor with thermal expansion, as used, THz": 45.0, "log10 of the passages over one such saddle each way, per second, over the number of defects in the lowest form": {"100 °C": {"r²SCAN": -2.9, "PBEsol": -3.1, "RPBE": -1.6, "spread": 1.5}, "300 °C": {"r²SCAN": 2.8, "PBEsol": 2.7, "RPBE": 3.7, "spread": 1.0}, "400 °C": {"r²SCAN": 4.5, "PBEsol": 4.3, "RPBE": 5.2, "spread": 0.9}}}, "log10 of the defect's own diffusion coefficient at 300 °C, in cm²/s": {"r²SCAN": -12.7, "PBEsol": -13.0, "RPBE": -11.9}, "limiting saddle, in r²SCAN": {"moving atoms": [{"element": "Al", "off the straight line": 0.33, "neighbours": {"Pt": "1 at 2.35, 1 at 2.38, 1 at 2.47, 1 at 2.62, 1 at 2.66", "Al": "1 at 2.57"}, "Bader charge": 2.13, "Bader volume": 5.7}], "structure": {"elements, in order": "Al62Pt65", "positions": [[3.2101, 0.74, 1.6551], [11.4131, -6.5615, 0.7302], [20.272, 1.6662, 3.1846], [8.9777, -0.7244, 4.1283], [8.0874, -4.11, 1.6756], [6.5752, -1.6625, 0.7719], [15.4038, 6.5604, 3.1981], [8.2614, 4.7992, 5.2585], [8.0763, 0.8128, 1.7177], [6.5887, 3.2055, 0.7965], [5.6119, 1.7704, 3.2183], [18.7309, -5.6023, 8.968], [8.055, 0.7172, 6.5583], [16.1218, -6.6516, 5.6317], [25.1852, 1.6611, 8.1088], [18.7806, -0.6899, 4.1174], [8.1185, 5.6387, 1.7006], [16.3265, -1.6962, 0.7818], [15.3395, -3.2781, 3.2281], [13.8868, -0.7328, 4.1207], [12.9719, -4.1757, 1.7472], [11.4349, -1.683, 0.7725], [10.5058, -3.1838, 3.1846], [13.9063, -0.7715, 8.9877], [13.0471, -4.1702, 6.4545], [11.4389, -1.6658, 5.6562], [20.2967, 6.5497, 8.0703], [13.8735, 4.1198, 4.1186], [12.9579, 0.7639, 1.6937], [11.4363, 3.2101, 0.773], [10.4823, 1.7596, 3.2364], [13.8746, 4.126, 8.9692], [12.9677, 0.7554, 6.5485], [11.3609, 3.2344, 5.6036], [10.5514, 1.6478, 8.1046], [13.8846, 8.9549, 4.1081], [12.9719, 5.6403, 1.6655], [11.4579, 8.0593, 0.7414], [10.5002, 6.524, 3.2083], [23.6276, -0.7814, 9.015], [12.9583, 5.6313, 6.564], [21.1796, -1.6742, 5.6369], [20.2144, -3.2188, 8.039], [18.7634, -0.7621, 9.0037], [16.365, -1.6679, 5.6829], [15.4838, -3.2139, 8.0478], [18.7278, 4.1271, 4.1218], [17.8348, 0.7571, 1.684], [16.3233, 3.2148, 0.7368], [15.3848, 1.6915, 3.2087], [18.7774, 4.1115, 9.0066], [17.8605, 0.7701, 6.5654], [16.3232, 3.2049, 5.6524], [15.4058, 1.6854, 8.0827], [18.7633, 8.9849, 8.993], [17.8459, 5.6346, 6.5634], [16.3135, 8.0558, 5.6469], [15.3912, 6.5447, 8.096], [23.661, 4.1383, 9.01], [22.6945, 0.7325, 6.5787], [21.2849, 3.2297, 5.5731], [20.2938, 1.6909, 8.0832], [10.5174, -9.0239, 0.7501], [11.3056, -5.6572, 3.1426], [12.9298, -8.2179, 4.092], [13.8578, -6.5982, 1.5563], [5.6515, -4.1175, 0.7477], [6.5479, -0.7344, 3.2022], [8.0741, -3.1879, 4.1227], [9.0066, -1.644, 1.7177], [5.6507, 0.7673, 0.7593], [16.4967, -5.5974, 3.2273], [8.0653, 1.7047, 4.1708], [9.0234, 3.208, 1.6938], [15.3526, -9.0565, 5.6512], [16.3726, -5.6299, 8.027], [17.8246, -8.0986, 9.0339], [18.7688, -6.7209, 6.6726], [15.4053, -4.1477, 0.7721], [16.2871, -0.7215, 3.1653], [17.7961, -2.9725, 4.0212], [18.797, -1.6584, 1.6703], [10.5096, -4.1129, 0.7478], [11.4323, -0.7086, 3.1891], [12.8888, -3.0733, 4.1232], [13.8866, -1.7006, 1.688], [10.5282, -4.1211, 5.6181], [11.4661, -0.7668, 8.0653], [12.9763, -3.205, 8.966], [13.917, -1.7008, 6.5634], [10.5018, 0.7641, 0.7652], [11.4914, 4.1585, 3.1852], [12.9442, 1.6978, 4.1321], [13.9054, 3.1946, 1.6664], [10.5127, 0.752, 5.6296], [21.1854, -5.6283, 8.0577], [12.9592, 1.669, 8.9923], [13.8702, 3.1889, 6.5562], [10.5264, 5.6308, 0.7531], [21.2008, -0.7701, 3.1742], [12.9652, 6.5665, 4.1215], [4.1313, -1.6955, 1.6653], [20.3141, -4.095, 5.5906], [21.2008, -0.762, 8.0881], [22.6936, -3.2153, 9.0225], [23.6293, -1.7033, 6.5777], [15.5443, -4.0742, 5.6725], [16.3503, -0.7398, 8.0923], [17.8223, -3.1731, 9.0584], [18.7783, -1.6516, 6.5718], [15.3858, 0.7454, 0.7576], [16.3173, 4.1264, 3.1904], [17.826, 1.6971, 4.1228], [8.9934, -6.569, 1.6588], [15.4073, 0.7618, 5.6466], [16.3345, 4.1226, 8.0848], [17.8442, 1.6973, 8.9995], [18.8004, 3.2093, 6.552], [15.3957, 5.629, 5.6421], [26.0758, -0.7853, 8.0884], [17.8407, 6.5558, 9.0137], [9.004, -1.6976, 6.565], [20.2947, 0.7827, 5.6351], [21.2178, 4.1444, 8.0603], [22.7001, 1.6764, 9.0396], [13.8689, -6.6443, 6.7121], [13.8499, -5.6652, 4.1272]]}}}}, "for reference, copper's vacancy, calculated alike": {"migration barrier, eV": {"r²SCAN": 0.81, "PBEsol": 0.82, "RPBE": 0.69}, "activation energy, with its formation, eV": {"r²SCAN": 1.96, "PBEsol": 2.07, "RPBE": 1.68}}, "run_times": ["r²SCAN relaxation of the crystal, and its stresses in each functional, in our DFT code (8 atoms): 62 s on 16 vCPUs (AMD EPYC).", "r²SCAN relaxation in our DFT code (128 atoms): 7 s on one H200.", "r²SCAN single point, with a search for lower electronic states, in our DFT code (128 atoms): 23 s on one H200.", "PBEsol single point, with a search for lower electronic states, in our DFT code (128 atoms): 15 s on one H200.", "RPBE single point, with a search for lower electronic states, in our DFT code (128 atoms): 13 s on one H200.", "r²SCAN vibrations in our DFT code, 2 runs (128 atoms): 16 s each on one H200.", "search for forms and paths on a learned potential (127 atoms): 3,982 s on 16 vCPUs (AMD EPYC).", "r²SCAN single points on proposed structures in our DFT code, 7 runs (127 atoms): 279 to 1,162 s each on 16 vCPUs (AMD EPYC, Intel Xeon).", "r²SCAN relaxation in our DFT code, 10 runs (127 atoms): 10 to 23 s each on one H100.", "r²SCAN climbing-image elastic band in our DFT code, 16 runs (127 atoms): 30 to 39 s each on one H100.", "r²SCAN relaxation in our DFT code, 3 runs (127 atoms): 75 to 97 s each on 16 vCPUs (AMD EPYC, Intel Xeon).", "r²SCAN climbing-image elastic band in our DFT code, 4 runs (127 atoms): 1,255 to 1,555 s each on 16 vCPUs (AMD EPYC, Intel Xeon).", "r²SCAN single point, with a search for lower electronic states, in our DFT code, 11 runs (127 atoms): 399 to 1,160 s each on 16 vCPUs (AMD EPYC, AMD EPYC 9755, AMD EPYC 9R45, Intel Xeon, Intel Xeon 6975P-C).", "PBEsol single point, with a search for lower electronic states, in our DFT code, 12 runs (127 atoms): 124 to 529 s each on 16 vCPUs (AMD EPYC, AMD EPYC 9R45, Intel Xeon, Intel Xeon 6975P-C).", "RPBE single point, with a search for lower electronic states, in our DFT code, 12 runs (127 atoms): 120 to 410 s each on 16 vCPUs (AMD EPYC 9755, AMD EPYC 9R45, Intel Xeon, Intel Xeon 6975P-C, Intel Xeon Platinum 8488C).", "RPBE single point, with a search for lower electronic states, in our DFT code, 20 runs (127 atoms): 14 to 18 s each on one H100.", "r²SCAN single point, with a search for lower electronic states, in our DFT code, 21 runs (127 atoms): 24 to 29 s each on one H100.", "PBEsol single point, with a search for lower electronic states, in our DFT code, 20 runs (127 atoms): 14 to 22 s each on one H100.", "r²SCAN vibrations, for some of the atoms, in our DFT code, 15 runs (127 atoms): 203 to 239 s each on one H100.", "r²SCAN vibrations, for some of the atoms, in our DFT code (127 atoms): 11,422 s on 16 vCPUs (Intel Xeon)."]}